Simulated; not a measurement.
{"series": "Thermal ALD from Ni(iPr-dad)2 and SiCl4 and then H2", "what_changes": "the film or its face", "about": "These values are gathered from the members' own records, and the series may have further members that aren't given here. A pair of members is compared in the methods that have both. The methods disagree on it if two put it in opposite orders, each by more than any stated margin, and it's otherwise too close to tell if one is within that margin. Signs are counted likewise. A percentage is null where the mean size is within the margin. Agreement between methods doesn't show that they're right.", "quantities": [{"quantity": "the lowest temperature at which the precursor by itself goes on depositing its metal, or a carbide, nitride, oxide or phosphide of it, in K", "methods_and_checks": ["Our own mean-field simulations of thermal ALD on one face of the film, every 25 °C from 50 to 650 °C, with rate constants from plane-wave DFT: rev-vdW-DF2's structures and vibrations, and each functional's single points. Doses are 10 Pa of the precursor for 2 s and 100 Pa of each co-reactant for 10 s. optB88-vdW is close kin to rev-vdW-DF2, and RPBE has no dispersion, which can give a molecule a false barrier to landing. The model has only the film's own surface and buries free carbon only where a quantity says so, so it can miss the decomposition that ends a real window. It assumes that by-products never return, so that an uphill cycle can run, that a dose of Si or B limits itself, and that just one layer of a compound film can react in a cycle, and mixes freely. It also assumes that H and a co-reactant's own species don't crowd the precursor's, though in DFT's layers they do. Many windows rest on that, so a note gives rev-vdW-DF2's value with shared crowding where it differs. Each cycle has its own list of steps, whose choice can change a carbon-bearing precursor's growth hundreds of times, and decide whether there is any. A full layer can jam, since a step's products need their whole size in it, which can give a false lack of growth. Growth can be very sensitive to those sizes: making one residue 7% smaller cut one cycle's a hundredfold, and giving fragments that differ only in H their own sizes, in place of one, moved some onsets by over 200 K, in several functionals alike. Growth counts as the film's where it's near its composition, the precursor doesn't go on depositing with its residues, and no one foreign solid stays favoured, with over one atom a nm² of its foreign elements on the face, through all the doses (in unlimited growth, the precursor's) of the last cycle, or of most of the last ones where they swing. One usually is after some dose, so a real film may be impure. Growth doesn't count as self-limited where a longer dose of the precursor, or of a co-reactant with Al or Zn, was found to raise the deposit steeply, to several layers. All four functionals put every checked deposition from a halide, a carbonyl or RuO4 too far uphill, by about half of its enthalpy's mean size, so a lack of growth, or etching, may be false even where they agree. This model missed our pass mark against published processes (70% of each outcome right, and temperatures within 50 K, better than guessing their median and 75% in order). So did an earlier version, whose cases guided its changes. It ran at its own doses, on flat faces, and is fitted to no case, but wasn't built blind to any. Growth counted, self-limited or not, at any temperature that the paper tried, unless one foreign solid stayed favoured. The figures are rev-vdW-DF2's. Its new cases are too few for a pass. Of 6 processes that grew the metal, it grew it in 3, but all of those are just old cases with one more dose. In 6 that grew an oxide or a nitride, it grew no metal, but nothing else either. For 7 precursors, its temperatures of decomposition were a mean 219 K from the published ones (42% of the absolute temperature; +162 K with its sign), or 120 K (23%; +40 K) if their carbon can become graphite, against 85 K for guessing their median. Many of the published ones are only upper bounds, and one is disputed. On the old cases, which are no test of the changes, it grew the metal in 19 of the 24 that did (RPBE in 4, and rev-vdW-DF2 in 2 if every adsorbate crowds every other), and wrongly in 3 of the 11 that didn't. It was off by 78 K (16%; +58 K) in 18 lowest reported temperatures of growth, against 47 K for guessing, and by 267 K (50%; +255 K) in 8 of decomposition, or 126 K (24%; +37 K) with graphite, against 86 K. Temperatures outside 50 to 650 °C count as those ends, and without graphite 9 of the 15 precursors didn't decompose below 650 °C. Most of the processes that grew the metal burn the ligands of Ru, Rh or Ir, and none confirms the model's growth from a chloride, or of a silicide or an aluminide. The model also missed our pass mark on published processes for Co, Cu, Ni, Pt, W and four nitrides, with no silicide or aluminide among them. They were listed beforehand, but the model was then changed after runs on closely related cycles, and a few weren't calculated. In rev-vdW-DF2 it grew the metal in 13 of 15 that did (7 if every adsorbate crowds every other, and 4 in RPBE), though two of those were only a Cu precursor's own decomposition. The count stayed at 13 until more of nitrogen's steps were added, which made it 14, but that came after these results had been seen, so the gain is no test. It grew the metal in just 2 of 12 more that had been set aside as poorer tests. It grew a conducting nitride in 2 of 10 that did, and only from 450 °C. Of 28 that gave an oxide, another nitride or nothing, it wrongly grew the conductor in 11 (4 with that crowding), and nothing in 14. With O₂ or O₃ as the only co-reactant, all 12 processes of Co, Cu, Ni and W really gave oxides, but it gave the metal in 7. It was off by a mean 122 K (23% of the absolute temperature; +89 K with its sign) in 11 lowest reported temperatures of growth, most of all on the nitrides, against 79 K for guessing their median. In 11 temperatures of decomposition, many only bounds and none on Cu or Ni, it was off by 264 K (51%; +264 K), or 135 K (26%; +84 K) with graphite, against 66 K. Those figures count as 650 °C the 2 that didn't grow below that, and the 7 that didn't decompose (1 with graphite)."], "members": [{"member": "NiSi(010)", "note": "With shared crowding, none. Any metal from the precursor by itself grows at this compound face's rates, though it would soon cover the face, so such growth may be false. The precursor's carbon has no sink in the model's main runs, so any that stays shuts the face, and limits the growth by assumption. A lack of deposition by the precursor alone, or a window's upper end, is therefore no sign that it's stable. In the other limit, if its carbon can also become graphite with no barrier, which may be too easy, the precursor alone first goes on depositing at 625 °C in rev-vdW-DF2. Only bare C atoms and chains become graphite, so any other fragments can jam the face, and delay that by over 100 K. Near or below the simulated amounts of Ni*, DFT's layers rebuild the face or react, so their saturation is unsure, and a real face may go on reacting.", "rev-vdW-DF2": 748.0, "r²SCAN+rVV10": 823.0, "optB88-vdW": 873.0}, {"member": "NiSi(111)", "note": "No temperature can be given in r²SCAN+rVV10 and RPBE. With shared crowding, 673 K. Any metal from the precursor by itself grows at this compound face's rates, though it would soon cover the face, so such growth may be false. The precursor's carbon has no sink in the model's main runs, so any that stays shuts the face, and limits the growth by assumption. A lack of deposition by the precursor alone, or a window's upper end, is therefore no sign that it's stable. In the other limit, if its carbon can also become graphite with no barrier, which may be too easy, the precursor alone first goes on depositing at 375 °C in rev-vdW-DF2. Only bare C atoms and chains become graphite, so any other fragments can jam the face, and delay that by over 100 K.", "rev-vdW-DF2": 873.0, "optB88-vdW": 873.0}, {"member": "NiSi₂(111)", "note": "No temperature can be given in RPBE. With shared crowding, 723 K. Any metal from the precursor by itself grows at this compound face's rates, though it would soon cover the face, so such growth may be false. The precursor's carbon has no sink in the model's main runs, so any that stays shuts the face, and limits the growth by assumption. A lack of deposition by the precursor alone, or a window's upper end, is therefore no sign that it's stable. In the other limit, if its carbon can also become graphite with no barrier, which may be too easy, the precursor alone first goes on depositing at 400 °C in rev-vdW-DF2. Only bare C atoms and chains become graphite, so any other fragments can jam the face, and delay that by over 100 K.", "rev-vdW-DF2": 673.0, "r²SCAN+rVV10": 698.0, "optB88-vdW": 673.0}, {"member": "δ-Ni₂Si(100)", "note": "No temperature can be given in RPBE. With shared crowding, 523 K. Any metal from the precursor by itself grows at this compound face's rates, though it would soon cover the face, so such growth may be false. At 250 to 275 °C in optB88-vdW the deposit rises in step with the precursor's dose, though the precursor alone deposits almost nothing. That run has only the shared steps, and may crowd the precursor's own O, N or Si differently, so either result may be false. The precursor's carbon has no sink in the model's main runs, so any that stays shuts the face, and limits the growth by assumption. A lack of deposition by the precursor alone, or a window's upper end, is therefore no sign that it's stable. In the other limit, if its carbon can also become graphite with no barrier, which may be too easy, the precursor alone first goes on depositing at 225 °C in rev-vdW-DF2. Only bare C atoms and chains become graphite, so any other fragments can jam the face, and delay that by over 100 K.", "rev-vdW-DF2": 498.0, "r²SCAN+rVV10": 548.0}]}, {"quantity": "the lowest temperature at which one dose of the precursor by itself leaves a C atom a nm² in broken ligands, in K", "methods_and_checks": ["Our own mean-field simulations of thermal ALD on one face of the film, every 25 °C from 50 to 650 °C, with rate constants from plane-wave DFT: rev-vdW-DF2's structures and vibrations, and each functional's single points. Doses are 10 Pa of the precursor for 2 s and 100 Pa of each co-reactant for 10 s. optB88-vdW is close kin to rev-vdW-DF2, and RPBE has no dispersion, which can give a molecule a false barrier to landing. The model has only the film's own surface and buries free carbon only where a quantity says so, so it can miss the decomposition that ends a real window. It assumes that by-products never return, so that an uphill cycle can run, that a dose of Si or B limits itself, and that just one layer of a compound film can react in a cycle, and mixes freely. It also assumes that H and a co-reactant's own species don't crowd the precursor's, though in DFT's layers they do. Many windows rest on that, so a note gives rev-vdW-DF2's value with shared crowding where it differs. Each cycle has its own list of steps, whose choice can change a carbon-bearing precursor's growth hundreds of times, and decide whether there is any. A full layer can jam, since a step's products need their whole size in it, which can give a false lack of growth. Growth can be very sensitive to those sizes: making one residue 7% smaller cut one cycle's a hundredfold, and giving fragments that differ only in H their own sizes, in place of one, moved some onsets by over 200 K, in several functionals alike. Growth counts as the film's where it's near its composition, the precursor doesn't go on depositing with its residues, and no one foreign solid stays favoured, with over one atom a nm² of its foreign elements on the face, through all the doses (in unlimited growth, the precursor's) of the last cycle, or of most of the last ones where they swing. One usually is after some dose, so a real film may be impure. Growth doesn't count as self-limited where a longer dose of the precursor, or of a co-reactant with Al or Zn, was found to raise the deposit steeply, to several layers. All four functionals put every checked deposition from a halide, a carbonyl or RuO4 too far uphill, by about half of its enthalpy's mean size, so a lack of growth, or etching, may be false even where they agree. This model missed our pass mark against published processes (70% of each outcome right, and temperatures within 50 K, better than guessing their median and 75% in order). So did an earlier version, whose cases guided its changes. It ran at its own doses, on flat faces, and is fitted to no case, but wasn't built blind to any. Growth counted, self-limited or not, at any temperature that the paper tried, unless one foreign solid stayed favoured. The figures are rev-vdW-DF2's. Its new cases are too few for a pass. Of 6 processes that grew the metal, it grew it in 3, but all of those are just old cases with one more dose. In 6 that grew an oxide or a nitride, it grew no metal, but nothing else either. For 7 precursors, its temperatures of decomposition were a mean 219 K from the published ones (42% of the absolute temperature; +162 K with its sign), or 120 K (23%; +40 K) if their carbon can become graphite, against 85 K for guessing their median. Many of the published ones are only upper bounds, and one is disputed. On the old cases, which are no test of the changes, it grew the metal in 19 of the 24 that did (RPBE in 4, and rev-vdW-DF2 in 2 if every adsorbate crowds every other), and wrongly in 3 of the 11 that didn't. It was off by 78 K (16%; +58 K) in 18 lowest reported temperatures of growth, against 47 K for guessing, and by 267 K (50%; +255 K) in 8 of decomposition, or 126 K (24%; +37 K) with graphite, against 86 K. Temperatures outside 50 to 650 °C count as those ends, and without graphite 9 of the 15 precursors didn't decompose below 650 °C. Most of the processes that grew the metal burn the ligands of Ru, Rh or Ir, and none confirms the model's growth from a chloride, or of a silicide or an aluminide. The model also missed our pass mark on published processes for Co, Cu, Ni, Pt, W and four nitrides, with no silicide or aluminide among them. They were listed beforehand, but the model was then changed after runs on closely related cycles, and a few weren't calculated. In rev-vdW-DF2 it grew the metal in 13 of 15 that did (7 if every adsorbate crowds every other, and 4 in RPBE), though two of those were only a Cu precursor's own decomposition. The count stayed at 13 until more of nitrogen's steps were added, which made it 14, but that came after these results had been seen, so the gain is no test. It grew the metal in just 2 of 12 more that had been set aside as poorer tests. It grew a conducting nitride in 2 of 10 that did, and only from 450 °C. Of 28 that gave an oxide, another nitride or nothing, it wrongly grew the conductor in 11 (4 with that crowding), and nothing in 14. With O₂ or O₃ as the only co-reactant, all 12 processes of Co, Cu, Ni and W really gave oxides, but it gave the metal in 7. It was off by a mean 122 K (23% of the absolute temperature; +89 K with its sign) in 11 lowest reported temperatures of growth, most of all on the nitrides, against 79 K for guessing their median. In 11 temperatures of decomposition, many only bounds and none on Cu or Ni, it was off by 264 K (51%; +264 K), or 135 K (26%; +84 K) with graphite, against 66 K. Those figures count as 650 °C the 2 that didn't grow below that, and the 7 that didn't decompose (1 with graphite)."], "members": [{"member": "NiSi(010)", "note": "Perhaps lower in rev-vdW-DF2, r²SCAN+rVV10, optB88-vdW and RPBE. Any metal from the precursor by itself grows at this compound face's rates, though it would soon cover the face, so such growth may be false. The precursor's carbon has no sink in the model's main runs, so any that stays shuts the face, and limits the growth by assumption. A lack of deposition by the precursor alone, or a window's upper end, is therefore no sign that it's stable. In the other limit, if its carbon can also become graphite with no barrier, which may be too easy, the precursor alone first goes on depositing at 625 °C in rev-vdW-DF2. Only bare C atoms and chains become graphite, so any other fragments can jam the face, and delay that by over 100 K. Near or below the simulated amounts of Ni*, DFT's layers rebuild the face or react, so their saturation is unsure, and a real face may go on reacting."}, {"member": "NiSi(111)", "note": "None up to 923 K in RPBE. Perhaps lower in rev-vdW-DF2, r²SCAN+rVV10 and optB88-vdW. Any metal from the precursor by itself grows at this compound face's rates, though it would soon cover the face, so such growth may be false. The precursor's carbon has no sink in the model's main runs, so any that stays shuts the face, and limits the growth by assumption. A lack of deposition by the precursor alone, or a window's upper end, is therefore no sign that it's stable. In the other limit, if its carbon can also become graphite with no barrier, which may be too easy, the precursor alone first goes on depositing at 375 °C in rev-vdW-DF2. Only bare C atoms and chains become graphite, so any other fragments can jam the face, and delay that by over 100 K."}, {"member": "NiSi₂(111)", "note": "None up to 923 K in RPBE. With shared crowding, 448 K. Any metal from the precursor by itself grows at this compound face's rates, though it would soon cover the face, so such growth may be false. The precursor's carbon has no sink in the model's main runs, so any that stays shuts the face, and limits the growth by assumption. A lack of deposition by the precursor alone, or a window's upper end, is therefore no sign that it's stable. In the other limit, if its carbon can also become graphite with no barrier, which may be too easy, the precursor alone first goes on depositing at 400 °C in rev-vdW-DF2. Only bare C atoms and chains become graphite, so any other fragments can jam the face, and delay that by over 100 K.", "rev-vdW-DF2": 373.0, "r²SCAN+rVV10": 373.0, "optB88-vdW": 398.0}, {"member": "δ-Ni₂Si(100)", "note": "None up to 923 K in RPBE. Perhaps lower in rev-vdW-DF2. Any metal from the precursor by itself grows at this compound face's rates, though it would soon cover the face, so such growth may be false. At 250 to 275 °C in optB88-vdW the deposit rises in step with the precursor's dose, though the precursor alone deposits almost nothing. That run has only the shared steps, and may crowd the precursor's own O, N or Si differently, so either result may be false. The precursor's carbon has no sink in the model's main runs, so any that stays shuts the face, and limits the growth by assumption. A lack of deposition by the precursor alone, or a window's upper end, is therefore no sign that it's stable. In the other limit, if its carbon can also become graphite with no barrier, which may be too easy, the precursor alone first goes on depositing at 225 °C in rev-vdW-DF2. Only bare C atoms and chains become graphite, so any other fragments can jam the face, and delay that by over 100 K.", "r²SCAN+rVV10": 348.0, "optB88-vdW": 348.0}]}, {"quantity": "the lowest temperature at which the precursor by itself goes on depositing if its carbon can also become graphite with no barrier, in K", "methods_and_checks": ["Our own mean-field simulations of thermal ALD on one face of the film, every 25 °C from 50 to 650 °C, with rate constants from plane-wave DFT: rev-vdW-DF2's structures and vibrations, and each functional's single points. Doses are 10 Pa of the precursor for 2 s and 100 Pa of each co-reactant for 10 s. optB88-vdW is close kin to rev-vdW-DF2, and RPBE has no dispersion, which can give a molecule a false barrier to landing. The model has only the film's own surface and buries free carbon only where a quantity says so, so it can miss the decomposition that ends a real window. It assumes that by-products never return, so that an uphill cycle can run, that a dose of Si or B limits itself, and that just one layer of a compound film can react in a cycle, and mixes freely. It also assumes that H and a co-reactant's own species don't crowd the precursor's, though in DFT's layers they do. Many windows rest on that, so a note gives rev-vdW-DF2's value with shared crowding where it differs. Each cycle has its own list of steps, whose choice can change a carbon-bearing precursor's growth hundreds of times, and decide whether there is any. A full layer can jam, since a step's products need their whole size in it, which can give a false lack of growth. Growth can be very sensitive to those sizes: making one residue 7% smaller cut one cycle's a hundredfold, and giving fragments that differ only in H their own sizes, in place of one, moved some onsets by over 200 K, in several functionals alike. Growth counts as the film's where it's near its composition, the precursor doesn't go on depositing with its residues, and no one foreign solid stays favoured, with over one atom a nm² of its foreign elements on the face, through all the doses (in unlimited growth, the precursor's) of the last cycle, or of most of the last ones where they swing. One usually is after some dose, so a real film may be impure. Growth doesn't count as self-limited where a longer dose of the precursor, or of a co-reactant with Al or Zn, was found to raise the deposit steeply, to several layers. All four functionals put every checked deposition from a halide, a carbonyl or RuO4 too far uphill, by about half of its enthalpy's mean size, so a lack of growth, or etching, may be false even where they agree. This model missed our pass mark against published processes (70% of each outcome right, and temperatures within 50 K, better than guessing their median and 75% in order). So did an earlier version, whose cases guided its changes. It ran at its own doses, on flat faces, and is fitted to no case, but wasn't built blind to any. Growth counted, self-limited or not, at any temperature that the paper tried, unless one foreign solid stayed favoured. The figures are rev-vdW-DF2's. Its new cases are too few for a pass. Of 6 processes that grew the metal, it grew it in 3, but all of those are just old cases with one more dose. In 6 that grew an oxide or a nitride, it grew no metal, but nothing else either. For 7 precursors, its temperatures of decomposition were a mean 219 K from the published ones (42% of the absolute temperature; +162 K with its sign), or 120 K (23%; +40 K) if their carbon can become graphite, against 85 K for guessing their median. Many of the published ones are only upper bounds, and one is disputed. On the old cases, which are no test of the changes, it grew the metal in 19 of the 24 that did (RPBE in 4, and rev-vdW-DF2 in 2 if every adsorbate crowds every other), and wrongly in 3 of the 11 that didn't. It was off by 78 K (16%; +58 K) in 18 lowest reported temperatures of growth, against 47 K for guessing, and by 267 K (50%; +255 K) in 8 of decomposition, or 126 K (24%; +37 K) with graphite, against 86 K. Temperatures outside 50 to 650 °C count as those ends, and without graphite 9 of the 15 precursors didn't decompose below 650 °C. Most of the processes that grew the metal burn the ligands of Ru, Rh or Ir, and none confirms the model's growth from a chloride, or of a silicide or an aluminide. The model also missed our pass mark on published processes for Co, Cu, Ni, Pt, W and four nitrides, with no silicide or aluminide among them. They were listed beforehand, but the model was then changed after runs on closely related cycles, and a few weren't calculated. In rev-vdW-DF2 it grew the metal in 13 of 15 that did (7 if every adsorbate crowds every other, and 4 in RPBE), though two of those were only a Cu precursor's own decomposition. The count stayed at 13 until more of nitrogen's steps were added, which made it 14, but that came after these results had been seen, so the gain is no test. It grew the metal in just 2 of 12 more that had been set aside as poorer tests. It grew a conducting nitride in 2 of 10 that did, and only from 450 °C. Of 28 that gave an oxide, another nitride or nothing, it wrongly grew the conductor in 11 (4 with that crowding), and nothing in 14. With O₂ or O₃ as the only co-reactant, all 12 processes of Co, Cu, Ni and W really gave oxides, but it gave the metal in 7. It was off by a mean 122 K (23% of the absolute temperature; +89 K with its sign) in 11 lowest reported temperatures of growth, most of all on the nitrides, against 79 K for guessing their median. In 11 temperatures of decomposition, many only bounds and none on Cu or Ni, it was off by 264 K (51%; +264 K), or 135 K (26%; +84 K) with graphite, against 66 K. Those figures count as 650 °C the 2 that didn't grow below that, and the 7 that didn't decompose (1 with graphite)."], "members": [{"member": "NiSi(010)", "note": "No temperature can be given in r²SCAN+rVV10 and optB88-vdW. With shared crowding, none. Any metal from the precursor by itself grows at this compound face's rates, though it would soon cover the face, so such growth may be false. The precursor's carbon has no sink in the model's main runs, so any that stays shuts the face, and limits the growth by assumption. A lack of deposition by the precursor alone, or a window's upper end, is therefore no sign that it's stable. In the other limit, if its carbon can also become graphite with no barrier, which may be too easy, the precursor alone first goes on depositing at 625 °C in rev-vdW-DF2. Only bare C atoms and chains become graphite, so any other fragments can jam the face, and delay that by over 100 K. Near or below the simulated amounts of Ni*, DFT's layers rebuild the face or react, so their saturation is unsure, and a real face may go on reacting.", "rev-vdW-DF2": 898.0}, {"member": "NiSi(111)", "note": "No temperature can be given in RPBE. With shared crowding, none. Any metal from the precursor by itself grows at this compound face's rates, though it would soon cover the face, so such growth may be false. The precursor's carbon has no sink in the model's main runs, so any that stays shuts the face, and limits the growth by assumption. A lack of deposition by the precursor alone, or a window's upper end, is therefore no sign that it's stable. In the other limit, if its carbon can also become graphite with no barrier, which may be too easy, the precursor alone first goes on depositing at 375 °C in rev-vdW-DF2. Only bare C atoms and chains become graphite, so any other fragments can jam the face, and delay that by over 100 K.", "rev-vdW-DF2": 648.0, "r²SCAN+rVV10": 698.0, "optB88-vdW": 673.0}, {"member": "NiSi₂(111)", "note": "No temperature can be given in RPBE. With shared crowding, none. Any metal from the precursor by itself grows at this compound face's rates, though it would soon cover the face, so such growth may be false. The precursor's carbon has no sink in the model's main runs, so any that stays shuts the face, and limits the growth by assumption. A lack of deposition by the precursor alone, or a window's upper end, is therefore no sign that it's stable. In the other limit, if its carbon can also become graphite with no barrier, which may be too easy, the precursor alone first goes on depositing at 400 °C in rev-vdW-DF2. Only bare C atoms and chains become graphite, so any other fragments can jam the face, and delay that by over 100 K.", "rev-vdW-DF2": 673.0, "r²SCAN+rVV10": 698.0, "optB88-vdW": 648.0}, {"member": "δ-Ni₂Si(100)", "note": "No temperature can be given in RPBE. Any metal from the precursor by itself grows at this compound face's rates, though it would soon cover the face, so such growth may be false. At 250 to 275 °C in optB88-vdW the deposit rises in step with the precursor's dose, though the precursor alone deposits almost nothing. That run has only the shared steps, and may crowd the precursor's own O, N or Si differently, so either result may be false. The precursor's carbon has no sink in the model's main runs, so any that stays shuts the face, and limits the growth by assumption. A lack of deposition by the precursor alone, or a window's upper end, is therefore no sign that it's stable. In the other limit, if its carbon can also become graphite with no barrier, which may be too easy, the precursor alone first goes on depositing at 225 °C in rev-vdW-DF2. Only bare C atoms and chains become graphite, so any other fragments can jam the face, and delay that by over 100 K.", "rev-vdW-DF2": 498.0, "r²SCAN+rVV10": 523.0}]}, {"quantity": "the width of the film's window of self-limited growth up to 400 °C, in K (25 for each temperature in it)", "methods_and_checks": ["Our own mean-field simulations of thermal ALD on one face of the film, every 25 °C from 50 to 650 °C, with rate constants from plane-wave DFT: rev-vdW-DF2's structures and vibrations, and each functional's single points. Doses are 10 Pa of the precursor for 2 s and 100 Pa of each co-reactant for 10 s. optB88-vdW is close kin to rev-vdW-DF2, and RPBE has no dispersion, which can give a molecule a false barrier to landing. The model has only the film's own surface and buries free carbon only where a quantity says so, so it can miss the decomposition that ends a real window. It assumes that by-products never return, so that an uphill cycle can run, that a dose of Si or B limits itself, and that just one layer of a compound film can react in a cycle, and mixes freely. It also assumes that H and a co-reactant's own species don't crowd the precursor's, though in DFT's layers they do. Many windows rest on that, so a note gives rev-vdW-DF2's value with shared crowding where it differs. Each cycle has its own list of steps, whose choice can change a carbon-bearing precursor's growth hundreds of times, and decide whether there is any. A full layer can jam, since a step's products need their whole size in it, which can give a false lack of growth. Growth can be very sensitive to those sizes: making one residue 7% smaller cut one cycle's a hundredfold, and giving fragments that differ only in H their own sizes, in place of one, moved some onsets by over 200 K, in several functionals alike. Growth counts as the film's where it's near its composition, the precursor doesn't go on depositing with its residues, and no one foreign solid stays favoured, with over one atom a nm² of its foreign elements on the face, through all the doses (in unlimited growth, the precursor's) of the last cycle, or of most of the last ones where they swing. One usually is after some dose, so a real film may be impure. Growth doesn't count as self-limited where a longer dose of the precursor, or of a co-reactant with Al or Zn, was found to raise the deposit steeply, to several layers. All four functionals put every checked deposition from a halide, a carbonyl or RuO4 too far uphill, by about half of its enthalpy's mean size, so a lack of growth, or etching, may be false even where they agree. This model missed our pass mark against published processes (70% of each outcome right, and temperatures within 50 K, better than guessing their median and 75% in order). So did an earlier version, whose cases guided its changes. It ran at its own doses, on flat faces, and is fitted to no case, but wasn't built blind to any. Growth counted, self-limited or not, at any temperature that the paper tried, unless one foreign solid stayed favoured. The figures are rev-vdW-DF2's. Its new cases are too few for a pass. Of 6 processes that grew the metal, it grew it in 3, but all of those are just old cases with one more dose. In 6 that grew an oxide or a nitride, it grew no metal, but nothing else either. For 7 precursors, its temperatures of decomposition were a mean 219 K from the published ones (42% of the absolute temperature; +162 K with its sign), or 120 K (23%; +40 K) if their carbon can become graphite, against 85 K for guessing their median. Many of the published ones are only upper bounds, and one is disputed. On the old cases, which are no test of the changes, it grew the metal in 19 of the 24 that did (RPBE in 4, and rev-vdW-DF2 in 2 if every adsorbate crowds every other), and wrongly in 3 of the 11 that didn't. It was off by 78 K (16%; +58 K) in 18 lowest reported temperatures of growth, against 47 K for guessing, and by 267 K (50%; +255 K) in 8 of decomposition, or 126 K (24%; +37 K) with graphite, against 86 K. Temperatures outside 50 to 650 °C count as those ends, and without graphite 9 of the 15 precursors didn't decompose below 650 °C. Most of the processes that grew the metal burn the ligands of Ru, Rh or Ir, and none confirms the model's growth from a chloride, or of a silicide or an aluminide. The model also missed our pass mark on published processes for Co, Cu, Ni, Pt, W and four nitrides, with no silicide or aluminide among them. They were listed beforehand, but the model was then changed after runs on closely related cycles, and a few weren't calculated. In rev-vdW-DF2 it grew the metal in 13 of 15 that did (7 if every adsorbate crowds every other, and 4 in RPBE), though two of those were only a Cu precursor's own decomposition. The count stayed at 13 until more of nitrogen's steps were added, which made it 14, but that came after these results had been seen, so the gain is no test. It grew the metal in just 2 of 12 more that had been set aside as poorer tests. It grew a conducting nitride in 2 of 10 that did, and only from 450 °C. Of 28 that gave an oxide, another nitride or nothing, it wrongly grew the conductor in 11 (4 with that crowding), and nothing in 14. With O₂ or O₃ as the only co-reactant, all 12 processes of Co, Cu, Ni and W really gave oxides, but it gave the metal in 7. It was off by a mean 122 K (23% of the absolute temperature; +89 K with its sign) in 11 lowest reported temperatures of growth, most of all on the nitrides, against 79 K for guessing their median. In 11 temperatures of decomposition, many only bounds and none on Cu or Ni, it was off by 264 K (51%; +264 K), or 135 K (26%; +84 K) with graphite, against 66 K. Those figures count as 650 °C the 2 that didn't grow below that, and the 7 that didn't decompose (1 with graphite)."], "members": [{"member": "NiSi(010)", "note": "Any metal from the precursor by itself grows at this compound face's rates, though it would soon cover the face, so such growth may be false. The precursor's carbon has no sink in the model's main runs, so any that stays shuts the face, and limits the growth by assumption. A lack of deposition by the precursor alone, or a window's upper end, is therefore no sign that it's stable. In the other limit, if its carbon can also become graphite with no barrier, which may be too easy, the precursor alone first goes on depositing at 625 °C in rev-vdW-DF2. Only bare C atoms and chains become graphite, so any other fragments can jam the face, and delay that by over 100 K. Growth counts as self-limited at 225 to 425 °C in RPBE, though it's unlimited at a lower temperature. Only thresholds tell the two apart, so it may still rise in step with the dose. At 225 °C in rev-vdW-DF2, where no growth is given, Ni starts to deposit within 200 more cycles, though perhaps not as the pure film. A functional was run so long at one temperature at most, so growth may start late at others too. Near or below the simulated amounts of Ni*, DFT's layers rebuild the face or react, so their saturation is unsure, and a real face may go on reacting.", "rev-vdW-DF2": 0.0, "r²SCAN+rVV10": 0.0, "optB88-vdW": 0.0, "RPBE": 0.0}, {"member": "NiSi(111)", "note": "Any metal from the precursor by itself grows at this compound face's rates, though it would soon cover the face, so such growth may be false. The precursor's carbon has no sink in the model's main runs, so any that stays shuts the face, and limits the growth by assumption. A lack of deposition by the precursor alone, or a window's upper end, is therefore no sign that it's stable. In the other limit, if its carbon can also become graphite with no barrier, which may be too easy, the precursor alone first goes on depositing at 375 °C in rev-vdW-DF2. Only bare C atoms and chains become graphite, so any other fragments can jam the face, and delay that by over 100 K. At 350 °C in rev-vdW-DF2; 400 °C in r²SCAN+rVV10; 350 °C in optB88-vdW, where no growth is given, Ni starts to deposit within 200 more cycles, though perhaps not as the pure film. A functional was run so long at one temperature at most, so growth may start late at others too.", "rev-vdW-DF2": 0.0, "r²SCAN+rVV10": 0.0, "optB88-vdW": 0.0, "RPBE": 0.0}, {"member": "NiSi₂(111)", "note": "Any metal from the precursor by itself grows at this compound face's rates, though it would soon cover the face, so such growth may be false. The precursor's carbon has no sink in the model's main runs, so any that stays shuts the face, and limits the growth by assumption. A lack of deposition by the precursor alone, or a window's upper end, is therefore no sign that it's stable. In the other limit, if its carbon can also become graphite with no barrier, which may be too easy, the precursor alone first goes on depositing at 400 °C in rev-vdW-DF2. Only bare C atoms and chains become graphite, so any other fragments can jam the face, and delay that by over 100 K.", "rev-vdW-DF2": 0.0, "r²SCAN+rVV10": 0.0, "optB88-vdW": 0.0, "RPBE": 0.0}, {"member": "δ-Ni₂Si(100)", "note": "With shared crowding, 50 K. The precursor's own deposition leaves 0 K of rev-vdW-DF2's window if its carbon can also become graphite with no barrier. At 350 °C rev-vdW-DF2 favours solid C after Ni(iPr-dad)2, by 1.23 eV an atom; and C after SiCl4, by 1.05 eV an atom. The model keeps such atoms on top, for another dose to remove, so a real film may be less pure, or that solid. Any metal from the precursor by itself grows at this compound face's rates, though it would soon cover the face, so such growth may be false. At 250 to 275 °C in optB88-vdW the deposit rises in step with the precursor's dose, though the precursor alone deposits almost nothing. That run has only the shared steps, and may crowd the precursor's own O, N or Si differently, so either result may be false. The precursor's carbon has no sink in the model's main runs, so any that stays shuts the face, and limits the growth by assumption. A lack of deposition by the precursor alone, or a window's upper end, is therefore no sign that it's stable. In the other limit, if its carbon can also become graphite with no barrier, which may be too easy, the precursor alone first goes on depositing at 225 °C in rev-vdW-DF2. Only bare C atoms and chains become graphite, so any other fragments can jam the face, and delay that by over 100 K. Growth counts as self-limited at 325 to 600 °C in r²SCAN+rVV10, though it's unlimited at a lower temperature. Only thresholds tell the two apart, so it may still rise in step with the dose. In rev-vdW-DF2 at 325 to 400 °C a dose converts or removes nearly all of the main solid in the one layer within reach, so with a deeper reach it might go on.", "rev-vdW-DF2": 150.0, "r²SCAN+rVV10": 25.0, "optB88-vdW": 25.0, "RPBE": 0.0}], "agreement": {"margin": 25.0, "all methods but RPBE": {"on_each_member's_sign": {"agree": 0, "disagree": 0, "too_close_to_tell": 4}, "on_each_pair's_order": {"agree": 0, "disagree": 0, "too_close_to_tell": 6}}, "all methods": {"on_each_member's_sign": {"agree": 0, "disagree": 0, "too_close_to_tell": 4}, "on_each_pair's_order": {"agree": 0, "disagree": 0, "too_close_to_tell": 6}}, "r²SCAN+rVV10 against rev-vdW-DF2": {"on_each_member's_sign": {"agree": 0, "disagree": 0, "too_close_to_tell": 4}, "on_each_pair's_order": {"agree": 0, "disagree": 0, "too_close_to_tell": 6}, "mean_difference": -31.2, "mean_absolute_difference_as_percent_of_the_mean_size": 83.3, "mean_absolute_difference_in_changes_between_members_as_percent_of_their_mean_size": 83.3}, "optB88-vdW against rev-vdW-DF2": {"on_each_member's_sign": {"agree": 0, "disagree": 0, "too_close_to_tell": 4}, "on_each_pair's_order": {"agree": 0, "disagree": 0, "too_close_to_tell": 6}, "mean_difference": -31.2, "mean_absolute_difference_as_percent_of_the_mean_size": 83.3, "mean_absolute_difference_in_changes_between_members_as_percent_of_their_mean_size": 83.3}, "RPBE against rev-vdW-DF2": {"on_each_member's_sign": {"agree": 0, "disagree": 0, "too_close_to_tell": 4}, "on_each_pair's_order": {"agree": 0, "disagree": 0, "too_close_to_tell": 6}, "mean_difference": -37.5, "mean_absolute_difference_as_percent_of_the_mean_size": 100.0, "mean_absolute_difference_in_changes_between_members_as_percent_of_their_mean_size": 100.0}}}]}